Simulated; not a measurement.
{"title": "Electromigration barriers: the Al interstitial in IrAl", "crystal": {"formula": "IrAl", "structure": "CsCl type", "space group": "Pm-3m (221)", "note": "A pair of far-apart vacancies, one of each element, forms for about nothing in this crystal. ", "r²SCAN conventional cell's edges in Å, and its angles": [2.994, 2.994, 2.994, 90.0, 90.0, 90.0]}, "method": "Plane-wave PAW DFT in our DFT code, in a periodic cell of 108 sites, at the perfect crystal's lattice at 0 K, with no spin–orbit coupling or zero-point energy. The learned potential PET-MAD proposed the starting structures, and gives none of the values. Structures and vibrations are r²SCAN's, without spin, with 0.25 eV of Gaussian smearing and k-points about 0.25 Å⁻¹ apart. Energies are single points on an interpolated mesh that is three times as fine, extrapolated from 0.15 eV of smearing to none, each with a search for lower electronic and magnetic states at 0.35 Å⁻¹. PBEsol and RPBE take those structures, scaled to their own volumes of the crystal. The smooth cutoff's middle is 570 eV in r²SCAN and 360 eV in the others. Each energy is corrected to zero pressure, by r²SCAN's stress and bulk modulus. The vibrations of form 2 were run separately, in 4 minutes on an H100, and aren't among its listed runs.", "lab_check": "This method missed its lab check. The main method differed from the measured values of 12 energies of vacancies' formation and migration by 12% on average; 5 elements' activation energies of self-diffusion by 3% on average; 5 elements' diffusion coefficients at high temperatures by a factor of 6.9 on average (all too low); 7 tracers' activation energies in compounds by 27% on average (5 too high); and 4 tracers' diffusion coefficients in compounds by a factor of 110 on average (all too low). Those are in Al, Co, Cu, Mo, MoSi2, Ni2Si, Ni3Al, NiAl, TiAl and W, and we found no firm value for Ru, Rh or Ir. Only the compounds' tracers were outside our limits. Compounds were taken as exactly stoichiometric, though a slight excess of one element can move their energies by more than these misses.", "our_tests": "In r²SCAN, in five or six crystals of high symmetry, cells of over twice the size moved 24 single defects' formation energies by 2% on average (0.13 eV at most), and 10 vacancies' barriers by 2% (0.08 eV). One of those cells' 9 searches for an interstitial missed its lowest form, by 0.2 eV. Denser k-points moved such energies by under 1% on average, and prefactors by up to threefold. A second search, on another potential, repeated 20 of 20 defects' barriers, and VASP's single points differed on 13 by under 1% on average (0.04 eV at most). A search can still miss a lower form or route. ", "about": "As this defect travels it carries 1 Al atom with it. A migration barrier is the highest saddle of the lowest route found on which the defect advances without end, over the lowest form that has the same atoms, which needn't lie on that route. How much it carries depends on its number too, so the activation energy adds its formation energy, with atoms taken from or given to the bulk. That is an effective energy at 300 °C, with the chemical potentials that the bulk's single defects set at the exact composition. Rates are from classical harmonic transition-state theory, with the forms in equilibrium with each other, and are poor for barriers under about 0.15 eV. All methods use r²SCAN's vibrations of all the free atoms, in which any mode under 1.0 THz counts as that, but for a saddle's unstable one. Diffusion is that of a walk on the listed hops. A hop with no prefactor of its own takes that of r²SCAN's limiting one, and a form with no vibrations of its own takes the entropy of r²SCAN's lowest. The walk's count of parallel paths can be threefold off. The temperatures stand for a working chip, an accelerated test and the hottest step in making its wiring, at zero pressure. The current's force isn't calculated here. Lengths are in Å, volumes in Å³, charges in e and moments in μB. Bader charges are rough, and are left out where the program found their basins unstable.", "search": {"about": "The potential tried the extra atom's hops, alone and in exchange with a neighbour. The defect could have at most two further misplaced atoms or empty sites, within about 5 Å. It sought no saddle over 7 eV. r²SCAN screened the likely hops by single points, and refined the lowest routes by climbing-image elastic bands.", "on the potential": {"forms": 2, "elastic bands": 294}, "in r²SCAN": {"single points": 12, "relaxations": 2, "elastic bands": 1}}, "effective formation energy of its lowest form, eV": {"PBEsol": 8.61}, "supercell": [[8.9808, 8.9808, 0.0], [8.9808, 0.0, 8.9808], [8.9808, -8.9808, 0.0]], "perfect crystal, in r²SCAN": {"Al": {"mean Bader charge": 2.33, "mean Bader volume": 4.0}, "Ir": {"mean Bader charge": -2.33, "mean Bader volume": 22.9}}, "forms, with energies over each method's lowest": [{"form": 1, "energy, eV": {"r²SCAN": 0.0, "PBEsol": 0.0, "RPBE": 0.0}, "in r²SCAN": {"parts": [{"part": "Al interstitial", "neighbours": {"Ir": "1 at 2.14, 2 at 2.41", "Al": "2 at 2.30, 4 at 2.71"}, "Bader charge": 2.06, "Bader volume": 4.5}], "dumbbell": "Al and Ir share Ir's site, 2.14 Å apart along about ⟨110⟩.", "other atoms far off any site, with that distance": [["Ir", 1.14]], "structure": {"elements, in order": "Al55Ir54", "positions": [[10.6897, -7.272, 1.8114], [4.4834, -1.482, 1.4674], [4.5283, 1.5164, 1.5085], [13.4747, -7.4827, 4.4968], [13.4937, -4.468, 1.4806], [7.4989, -4.4975, 1.4674], [7.4884, -1.4925, 1.4807], [7.4938, -1.487, 4.4403], [7.4879, 1.4862, 1.4984], [7.4913, 1.4873, 4.5005], [16.4729, -7.5753, 7.5524], [7.4793, 4.4579, 1.5103], [16.4631, -4.4982, 4.5207], [16.3109, -1.6508, 1.8788], [10.4973, -4.4526, 1.5085], [10.479, -4.4871, 4.4967], [10.4671, -1.493, 1.4984], [10.4682, -1.4896, 4.5005], [10.3864, -1.4887, 7.5525], [10.462, 1.4812, 1.4882], [10.4776, 1.4968, 4.4555], [10.6907, 1.7098, 7.1685], [10.4822, 4.4549, 1.5003], [10.4791, 4.4939, 4.484], [19.4782, -4.4524, 7.4723], [10.3861, 7.4926, 1.4281], [19.4491, -1.4896, 4.4803], [13.4794, -4.4823, 4.6042], [13.4739, -4.4877, 7.5076], [13.4388, -1.5015, 1.5103], [13.4634, -1.4986, 4.5207], [13.4642, -1.4821, 7.5133], [13.4358, 1.5013, 1.5003], [13.4747, 1.4982, 4.484], [13.5093, 1.5165, 7.4723], [13.474, 4.4931, 1.4732], [13.4798, 4.4989, 4.3764], [13.4938, 4.513, 7.5002], [13.4635, 7.4823, 4.4601], [22.4197, -1.5014, 7.4705], [16.4796, -4.4975, 7.5133], [16.4745, -1.4872, 4.5407], [16.4692, -1.4925, 7.5001], [16.4734, 1.4053, 1.4282], [16.472, 1.4874, 4.4803], [16.4687, 1.4862, 7.4823], [16.4631, 4.4826, 4.4601], [16.4602, 4.458, 7.4706], [16.3111, 7.3302, 7.1025], [19.4479, -1.493, 7.4824], [19.4584, 1.4967, 4.5251], [19.4428, 1.4812, 7.4926], [19.463, 4.4549, 7.4806], [22.4166, 1.5013, 7.4806], [0.7035, 0.7035, -0.0015], [2.988, -2.9751, 0.0], [3.0338, 0.101, -0.0001], [3.0221, -0.0123, 3.0009], [3.0326, 3.0325, 0.0], [6.0057, -5.9929, 0.0], [5.9909, -2.99, 0.0], [5.9939, -2.987, 2.9495], [6.0104, 0.0015, 0.0], [5.9906, 0.0005, 2.9798], [5.9444, 0.0174, 5.9458], [5.9965, 2.9902, 0.0], [6.0068, 2.9862, 3.0167], [5.9995, 5.9995, 0.0001], [9.082, -5.947, -0.0001], [8.9686, -5.9588, 3.0009], [8.9824, -2.9705, 0.0], [8.9814, -2.9903, 2.9798], [8.9983, -3.0365, 5.9458], [8.9674, -0.0134, 0.0], [8.9729, -0.008, 2.9789], [9.0232, 0.0423, 5.9872], [8.9729, 2.9153, 0.0], [8.9799, 2.977, 3.0032], [8.9686, 3.0221, 5.9798], [9.0198, 5.7477, 0.0001], [8.9983, 5.9442, 3.0351], [12.0725, -5.8892, 3.0923], [11.9681, -5.9936, 6.0202], [11.9711, -2.9843, 0.0], [11.9671, -2.9741, 3.0166], [11.9622, -2.984, 6.0184], [11.8962, -0.0079, 0.0], [11.9578, -0.001, 3.0032], [12.003, -0.0123, 5.9798], [11.9732, 2.9923, 0.0], [11.9682, 2.9873, 2.9604], [12.0731, 3.0922, 5.888], [11.9622, 5.9969, 2.9623], [11.9672, 6.0069, 5.9641], [14.9776, -5.9995, 6.0184], [14.8941, -3.0675, 3.0927], [14.9746, -2.9871, 6.0313], [14.7286, 0.0389, 0.0001], [14.925, 0.0174, 3.0351], [14.9714, 0.0005, 6.001], [14.9778, 2.9813, 2.9623], [14.9878, 2.9863, 5.9641], [14.8944, 5.9135, 5.8883], [17.9622, -2.9903, 6.001], [18.0035, 0.0418, 2.9943], [17.9537, -0.008, 6.002], [17.9607, 2.977, 5.9776], [20.9386, -0.001, 5.9776], [-0.8068, -0.8069, 0.0005]]}}}, {"form": 2, "energy, eV": {"r²SCAN": 0.12, "PBEsol": 0.11, "RPBE": 0.12}, "in r²SCAN": {"parts": [{"part": "Al interstitial", "neighbours": {"Al": "1 at 2.21, 2 at 2.46", "Ir": "2 at 2.23, 4 at 2.71"}}], "dumbbell": "Al and Al share Al's site, 2.21 Å apart along about ⟨01-1⟩.", "other atoms far off any site, with that distance": [["Al", 1.1]], "its vibrations' entropy over form 1's, with thermal expansion, in k": 0.5, "its share of these defects at 300 °C": 0.07}}], "hops, with energies likewise": [{"hop": 1, "from form": 1, "to form": 2, "moves": ["Al goes 1.07 Å along about ⟨10-1⟩", "Ir goes 0.81 Å, from off the sites to Ir's site", "Al goes 0.76 Å, from Al's site to off the sites"], "saddle, eV": {"r²SCAN": 0.32, "PBEsol": 0.29, "RPBE": 0.27}, "r²SCAN Vineyard prefactor from form 1, THz": 3.6}], "directions": {"in any direction": {"the hops in one period of r²SCAN's route, each in some orientation and sense": [1, 1, 1, 1], "limiting hop": {"r²SCAN": 1, "PBEsol": 1, "RPBE": 1}, "migration barrier, eV": {"r²SCAN": 0.32, "PBEsol": 0.29, "RPBE": 0.27, "spread": "0.05 eV, or 18% of their mean size"}, "activation energy, with its formation, eV": {"PBEsol": 8.89}, "r²SCAN migration volume": 0.1, "rates": {"r²SCAN unstable mode, i THz": 1.7, "r²SCAN Vineyard prefactor from form 1, in the fixed cell, THz": 3.6, "modes too soft to be harmonic, which count as 1.0 THz, with a slightly unstable one negative": [0.6], "prefactor with thermal expansion, as used, THz": 3.7, "log10 of the passages over one such saddle each way, per second, over the number of defects in the lowest form": {"100 °C": {"r²SCAN": 8.2, "PBEsol": 8.7, "RPBE": 8.9, "spread": 0.7}, "300 °C": {"r²SCAN": 9.7, "PBEsol": 10.1, "RPBE": 10.2, "spread": 0.5}, "400 °C": {"r²SCAN": 10.1, "PBEsol": 10.4, "RPBE": 10.5, "spread": 0.4}}}, "log10 of the defect's own diffusion coefficient at 300 °C, in cm²/s": {"r²SCAN": -5.8, "PBEsol": -5.5, "RPBE": -5.4}, "limiting saddle, in r²SCAN": {"moving atoms": [{"element": "Al", "off the straight line": 0.18, "neighbours": {"Ir": "1 at 2.18, 1 at 2.33, 1 at 2.51, 1 at 2.65", "Al": "1 at 2.23, 1 at 2.42, 1 at 2.52"}}, {"element": "Ir", "off the straight line": 0.09, "neighbours": {"Al": "1 at 2.18, 1 at 2.27, 1 at 2.33, 1 at 2.51, 1 at 2.58, 1 at 2.68, 1 at 2.80", "Ir": "1 at 2.66, 1 at 2.72"}}, {"element": "Al", "off the straight line": 0.1, "neighbours": {"Ir": "1 at 2.23, 1 at 2.31, 1 at 2.61, 1 at 2.64, 1 at 2.71, 1 at 2.74", "Al": "1 at 2.23, 1 at 2.50, 1 at 2.52"}}], "structure": {"elements, in order": "Al55Ir54", "positions": [[10.531, -7.453, 1.6788], [4.5217, -1.5179, 1.5119], [4.5226, 1.508, 1.5038], [13.4476, -7.4888, 4.4974], [13.4423, -4.5109, 1.4724], [7.5241, -4.5077, 1.4518], [7.5111, -1.4805, 1.4844], [7.5161, -1.4658, 4.505], [7.4926, 1.4879, 1.5037], [7.4393, 1.4814, 4.4946], [16.424, -7.5323, 7.5517], [7.4642, 4.4576, 1.5182], [16.3855, -4.46, 4.4715], [16.3266, -1.6924, 1.7602], [10.4819, -4.4906, 1.4741], [10.4754, -4.4907, 4.4922], [10.4675, -1.4902, 1.502], [10.4708, -1.4596, 4.5289], [10.4383, -1.5844, 7.5401], [10.4708, 1.5063, 1.4996], [10.4721, 1.5255, 4.3893], [10.6273, 2.1699, 6.7984], [10.4775, 4.4693, 1.514], [10.4873, 4.3957, 4.5856], [19.466, -4.3745, 7.4433], [10.4359, 7.5442, 1.4205], [19.4573, -1.5146, 4.4928], [13.4199, -4.5062, 4.5446], [13.4485, -4.4919, 7.4986], [13.427, -1.4998, 1.5076], [13.4313, -1.4682, 4.5311], [13.4808, -1.4858, 7.4964], [13.4509, 1.4961, 1.4999], [13.5306, 1.4799, 4.4683], [13.5385, 1.515, 7.4719], [13.4894, 4.4958, 1.4858], [13.5731, 4.5723, 4.3517], [13.535, 4.5184, 7.5178], [13.484, 7.4843, 4.4748], [22.4278, -1.4995, 7.4848], [16.4208, -4.4772, 7.5112], [16.4457, -1.5092, 4.5192], [16.4731, -1.4939, 7.4916], [16.5028, 1.4661, 1.4442], [16.4939, 1.4865, 4.4794], [16.4999, 1.4875, 7.4856], [16.5014, 4.4862, 4.4727], [16.4869, 4.469, 7.4849], [16.3718, 7.3936, 7.3396], [19.4525, -1.4947, 7.4668], [19.4505, 1.4734, 4.5025], [19.4494, 1.4869, 7.4901], [19.454, 4.4679, 7.5041], [22.4037, 1.4935, 7.491], [1.0673, 0.7472, -0.5656], [3.003, -3.0005, 0.0133], [3.1865, -0.0054, 0.0583], [3.016, -0.0161, 3.0083], [3.0026, 2.9673, -0.0568], [5.9831, -5.9963, 0.0029], [5.9978, -2.9927, 0.0025], [6.0402, -2.9741, 2.961], [6.0697, -0.005, 0.0051], [5.9982, -0.0021, 2.9987], [5.9607, 0.0033, 5.983], [6.0047, 2.9837, 0.0055], [5.9566, 2.9848, 2.998], [5.9741, 5.978, 0.021], [9.0881, -5.9659, -0.0854], [8.9893, -5.9818, 2.9734], [8.9778, -2.9545, 0.0016], [8.9912, -2.9861, 2.9913], [8.9924, -2.9998, 5.9769], [8.9986, 0.0056, -0.0011], [8.9739, -0.0034, 2.9942], [9.0395, 0.0991, 6.0539], [8.9755, 2.9498, 0.0125], [8.9484, 2.9902, 2.9989], [8.6873, 3.0654, 5.933], [8.9708, 5.8309, 0.026], [9.001, 5.9389, 3.0364], [11.9863, -5.9665, 3.0152], [11.9307, -5.9981, 6.0046], [11.9653, -2.9943, 0.0007], [11.9481, -2.9885, 3.007], [11.9561, -2.9821, 6.0054], [11.9124, -0.0071, 0.0047], [11.9609, 0.0027, 3.01], [11.9696, 0.0662, 6.0415], [11.9697, 2.9948, 0.007], [12.0082, 3.0055, 2.9609], [12.3795, 3.1535, 5.8409], [11.9635, 5.9928, 2.9796], [12.0105, 6.019, 5.9653], [14.8408, -5.9951, 6.0032], [14.8661, -3.0473, 3.0572], [14.9315, -2.9826, 6.009], [14.7744, 0.008, 0.0088], [14.9406, -0.0055, 3.0131], [14.9821, -0.0025, 5.9965], [15.0155, 2.9831, 2.9568], [15.1289, 2.9884, 5.9743], [14.9732, 5.9708, 5.9488], [17.9289, -2.9866, 5.9847], [17.9482, -0.0293, 3.0387], [17.9568, -0.016, 5.9968], [18.0057, 2.9839, 5.9793], [20.945, -0.0062, 5.9809], [-0.5763, -0.4968, 0.1464]]}}}}, "for reference, copper's vacancy, calculated alike": {"migration barrier, eV": {"r²SCAN": 0.81, "PBEsol": 0.82, "RPBE": 0.69}, "activation energy, with its formation, eV": {"r²SCAN": 1.96, "PBEsol": 2.07, "RPBE": 1.68}}, "doubts": ["Some of these results are doubtful; see the notes after them."], "notes_on_the_results": {"doubts": ["The potential's search left paths untried or unsettled that might be lower.", "In crystals of this type an interstitial's barrier can depend strongly on the cell's size and shape.", "In r²SCAN and RPBE one defect would take over 5% of the sites (stoichiometric) at some temperature up to 400 °C, so the dilute model gives no values there."]}, "run_times": ["r²SCAN relaxation of the crystal, and its stresses in each functional, in our DFT code (2 atoms): 17 s on 16 vCPUs (AMD EPYC).", "r²SCAN relaxation in our DFT code (108 atoms): 9 s on 16 vCPUs (AMD EPYC).", "r²SCAN single point, with a search for lower electronic states, in our DFT code, 3 runs (108 to 109 atoms): 24 to 27 s each on one H200.", "PBEsol single point, with a search for lower electronic states, in our DFT code, 4 runs (108 to 109 atoms): 13 to 14 s each on one H200.", "RPBE single point, with a search for lower electronic states, in our DFT code, 4 runs (108 to 109 atoms): 12 to 21 s each on one H200.", "r²SCAN vibrations in our DFT code, 3 runs (108 to 109 atoms): 11 to 861 s each on one H200.", "r²SCAN vibrations in our DFT code (108 atoms): 11 s on one H100.", "search for forms and paths on a learned potential (109 atoms): 6,160 s on 16 vCPUs (Intel Xeon).", "r²SCAN single points on proposed structures in our DFT code, 2 runs (109 atoms): 18 s each on one H200.", "r²SCAN relaxation in our DFT code, 2 runs (109 atoms): 9 to 11 s each on one H200.", "r²SCAN climbing-image elastic band in our DFT code (109 atoms): 27 s on one H200.", "r²SCAN single point, with a search for lower electronic states, in our DFT code (109 atoms): 21 s on one H100."]}